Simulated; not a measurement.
{"property": "nucleation of a metal on a surface: a small cluster, flat against heaped", "metal": "Zn", "atoms": 6, "substrate": "Mo(110), with half a layer of O in threefold hollows (2×1)", "series": ["Zn clusters on Mo(110), with half a layer of O in threefold hollows (2×1), by the number of atoms", "Clusters of 6 atoms on Mo(110), with half a layer of O in threefold hollows (2×1), by the metal", "Clusters of 6 Zn atoms, by the substrate"], "slab": "The slab was cut from the bulk crystal, with 4 atomic layers. The lowest 2 are held at the bulk's places. Its cell has 72 atoms. The pattern of O is borrowed from W(110).", "method": "Plane-wave PAW DFT, with a dipole correction, a 3×3 k-mesh and 0.15 eV of Gaussian smearing, from which the energies are extrapolated to none. r²SCAN+rVV10 (cutoff 570 eV) chose the structures. RPBE (510 eV) and PBEsol (510 eV) relaxed those again wherever they give a value, with no wider search. All are on r²SCAN+rVV10's lattice. In the DFT code each final energy had a search for lower electronic states with collinear spins, which doesn't try every magnetic order. There is no spin–orbit, zero-point or thermal term, and no vibrations were calculated. The free atom is in each method's lowest state, which needn't be the real atom's.", "search": "The learned potentials PET-MAD-S v1.6.0 and PET-OMat-S v1.0.0 (with D3) and a third one relaxed 490 random, grown and altered starts, and any that split or came within 4.3 Å of its periodic image was dropped. r²SCAN+rVV10 at 450 eV on a 2×2 k-mesh shifted off Γ began to relax 25 of their low structures, and went on with 4, of which 2 had the full settings. A potential also chose some of the relaxations' steps, but every structure here ends on DFT's own forces (at most 0.06 eV/Å, or 0.08 in the other relaxed methods).", "definitions": "A cluster is heaped if an atom sits on top of others, or stands over 1.2 Å above one and clearly further from the slab, so an upright one counts. Any other is called flat, and can be tilted, puckered or even three-dimensional. Either may be a saddle. One under which a bond of the slab has parted counts apart, as reacted. Reactions, alloying and defects weren't searched for. But for their difference, the energies are of the lower of flat and heaped, and a positive binding is a gain.", "known_errors": "This method missed our own marks against measurements. In r²SCAN+rVV10, dimers' binding on metals had a median error of 47% (0.09 eV; always guessing the measured median gives 34%), too strong in 6 of 14, with the right sign in 10 of 11 changes over 0.1 eV. Lone atoms' binding, nearly all on metals, had a median error of 26% (0.53 eV; always guessing the measured median gives 15%), too strong in 21 of 26, with the right sign in 48 of 62 changes over 0.1 eV. Whether the flat cluster of six is the lower gave the observed wetting in 50 of 59 pairs, and wrongly said 'wets' in 9 and 'does not wet' in 0, while guessing that metals alone are wetted gets 50. No nitride, silica or passivated face was among these. A search of twice the effort from another seed, on 25 random pairs of this sort, ended over 0.1 eV lower for 8 of 129 structures and as much higher for 1 (by at most 1.2 eV, or 11% of that one's binding against free atoms). It found 6 forms that the first hadn't, and missed 3. With a denser mesh (and a metal one layer thicker) or a wider sheet, the binding per atom of 12 clusters of four against free atoms moved by at most 0.09 eV (2%). Heaped less flat moved by at most 0.11 eV (10% of its mean size), but for one case whose new search missed the lowest heap, by 2.0 eV.", "doubts": ["Some of these results are doubtful; see the notes after them."], "note": "Its flat form's atoms differ in height by 0.9 Å, so that form isn't a level layer.", "energies_eV": {"heaped less flat, for the whole cluster (positive if flat is lower)": {"r²SCAN+rVV10": 0.16, "RPBE": 0.11, "PBEsol": 0.22}, "binding per atom, against lone adatoms": {"r²SCAN+rVV10": 0.28, "RPBE": 0.15, "PBEsol": 0.22}, "binding of the last atom, against a lone adatom": {"r²SCAN+rVV10": 0.37, "RPBE": 0.14, "PBEsol": 0.31}, "energy per atom over the bulk metal": {"r²SCAN+rVV10": 0.32, "RPBE": 0.24, "PBEsol": 0.32}, "binding per atom, against free atoms": {"r²SCAN+rVV10": 1.37, "RPBE": 0.5, "PBEsol": 1.26}, "binding against two clusters, of 4 and 2 atoms": {"r²SCAN+rVV10": 0.48, "RPBE": 0.23, "PBEsol": 0.39}, "binding against two clusters, of 3 and 3 atoms": {"r²SCAN+rVV10": 0.04, "RPBE": -0.12, "PBEsol": -0.11}}, "agreement_on_the_sign": {"heaped less flat, for the whole cluster (positive if flat is lower)": "all 3 methods agree", "binding per atom, against lone adatoms": "all 3 methods agree"}, "structures_in_r²SCAN+rVV10": {"surface_cell_ang": [[10.89, 0.0], [-3.63, 10.27]], "flat": {"shape": "three-dimensional", "raised_atoms": 0, "distances_between_neighbours_ang": [2.51, 2.54, 2.55, 2.56, 2.66, 3.06], "each_atom's_nearest_in_the_slab_ang": ["O 2.33", "Mo 2.67, O 2.73, Mo 2.75, Mo 2.77", "Mo 2.71, Mo 2.79, Mo 2.90, O 2.92, O 2.96, O 3.09", "O 2.54, Mo 2.77, Mo 2.87", "O 2.15, O 2.46", "O 2.37, Mo 2.67, Mo 2.68"], "heights_over_the_clean_slab's_highest_atom_but_H_ang": [1.07, 0.95, 1.07, 1.14, 1.9, 0.97], "largest_move_of_a_slab_atom_but_H_ang": 0.16, "bader_charge_e": 0.89, "atoms'_Hirshfeld_moments_muB": [0.0, 0.0, 0.0, 0.0, 0.0, 0.0], "moment_of_the_cell_muB": 0.0, "work_function_eV": 4.41, "binding_within_the_cluster_lifted_off_and_frozen_eV": 0.96, "binding_of_that_frozen_cluster_to_the_slab_eV": 7.26, "distance_to_its_periodic_image_ang": 5.0, "atoms_from_its_middle_ang": ["Zn 2.34 -0.90 -0.12", "Zn 0.96 4.00 -0.23", "Zn -2.48 -1.10 -0.12", "Zn 1.65 1.54 -0.05", "Zn -0.43 0.08 0.72", "Zn -2.05 -3.61 -0.21"], "nearest_slab_atoms_ang": ["O -0.62 1.15 -1.13", "O 0.29 -1.42 -1.10", "O -4.22 -4.00 -1.08", "Mo -1.22 -2.22 -2.34", "Mo 1.51 5.54 -2.34", "Mo -2.94 -4.97 -2.34", "Mo 3.31 0.38 -2.28", "Mo -2.14 0.36 -2.37", "Mo 1.63 -2.38 -2.30", "O -1.60 3.69 -1.15", "Mo -0.23 2.76 -2.38", "Mo 2.42 2.92 -2.32", "Mo 0.68 0.19 -2.39", "Mo -3.86 -2.37 -2.32", "O -5.21 -1.42 -1.11", "Mo -0.31 -4.80 -2.30", "O 3.91 3.68 -1.14", "Mo 4.22 -2.22 -2.27", "Mo -1.07 5.34 -2.25", "O 1.14 -4.03 -1.13", "Mo -4.70 0.21 -2.26", "O 4.82 1.16 -1.13"]}, "heaped": {"shape": "three-dimensional", "raised_atoms": 1, "distances_between_neighbours_ang": [2.39, 2.41, 2.43, 2.53, 2.58, 2.72], "each_atom's_nearest_in_the_slab_ang": ["Mo 2.68, Mo 2.75, Mo 2.81, O 2.82, O 3.04", "O 2.07", "Mo 2.74, Mo 2.77, Mo 2.88, O 2.93", "O 2.02", "O 2.62, Mo 2.67, Mo 2.71, Mo 2.90", "O 2.70"], "heights_over_the_clean_slab's_highest_atom_but_H_ang": [1.02, 1.8, 1.11, 0.99, 1.01, 2.46], "largest_move_of_a_slab_atom_but_H_ang": 0.3, "bader_charge_e": 0.99, "atoms'_Hirshfeld_moments_muB": [0.0, 0.0, 0.0, 0.0, 0.0, 0.0], "moment_of_the_cell_muB": 0.0, "work_function_eV": 4.26, "binding_within_the_cluster_lifted_off_and_frozen_eV": 0.87, "binding_of_that_frozen_cluster_to_the_slab_eV": 7.19, "distance_to_its_periodic_image_ang": 4.7, "atoms_from_its_middle_ang": ["Zn 1.15 2.16 -0.38", "Zn -2.05 0.88 0.40", "Zn 2.10 -0.39 -0.29", "Zn -4.08 -0.07 -0.41", "Zn 2.69 -2.84 -0.39", "Zn 0.19 0.26 1.06"], "nearest_slab_atoms_ang": ["O -5.85 -0.62 -1.21", "O -1.49 1.90 -1.31", "O 0.29 -3.23 -1.36", "Mo 3.39 -1.40 -2.53", "Mo 1.57 3.70 -2.54", "Mo -2.99 1.11 -2.57", "O -0.62 -0.67 -1.34", "Mo 1.68 -4.18 -2.52", "Mo -4.67 -1.62 -2.56", "Mo 2.50 1.12 -2.54", "Mo -0.15 0.96 -2.56", "Mo -5.58 1.00 -2.55", "Mo 0.75 -1.58 -2.54", "Mo 4.29 -4.04 -2.50", "O 4.02 1.96 -1.36", "O 3.07 4.52 -1.38", "Mo -2.09 -1.45 -2.54", "O 5.75 -3.24 -1.37", "Mo -1.01 3.55 -2.50"]}}, "lone_adatom": {"binding_against_the_free_atom_eV": {"r²SCAN+rVV10": 1.09, "RPBE": 0.35, "PBEsol": 1.04}, "in_r²SCAN+rVV10": {"each_atom's_nearest_in_the_slab_ang": ["Mo 2.63, O 2.65, Mo 2.74, Mo 2.93"], "heights_over_the_clean_slab's_highest_atom_but_H_ang": [1.0], "largest_move_of_a_slab_atom_but_H_ang": 0.07, "bader_charge_e": 0.16, "atoms'_Hirshfeld_moments_muB": [0.0], "moment_of_the_cell_muB": 0.0, "work_function_eV": 4.83}}, "free_atom's_unpaired_electrons": {"r²SCAN+rVV10": 0.0, "RPBE": 0.0, "PBEsol": 0.0}, "bulk_metal_cohesive_energy_eV": {"r²SCAN+rVV10": 1.69, "RPBE": 0.74, "PBEsol": 1.58}, "clean_slab_in_r²SCAN+rVV10": {"work_function_eV": 5.16}, "other_runs": "Those of the lone adatom, the clean slab and the other references are in this pair's record of two atoms, and each smaller cluster's in its own.", "notes_on_the_results": {"doubts": ["With 4, 5 and 6 Zn a learned potential gave a lower structure that came too near its periodic image, such as an endless chain, so a larger cell may hold a lower and longer shape.", "With 4 Zn a reacted structure lies lower in r²SCAN+rVV10, so the intact ones that the energies use are only metastable."]}, "run_times": ["relaxations with a learned potential, and not DFT, 5 runs (78 atoms): 1 to 30 s each on one shared H100.", "search for a cluster's structures on the learned potential PET-MAD-S v1.6.0 (78 atoms): 506 s on 8 vCPUs (AMD EPYC).", "search for a cluster's structures on the learned potential PET-OMat-S v1.0.0 (78 atoms): 581 s on 8 vCPUs (Intel Xeon).", "r²SCAN+rVV10 points of a first look at a cluster, in the DFT code, 10 runs (78 atoms): 10 to 14 s each on one H100.", "r²SCAN+rVV10 points of a first look at a cluster (first steps chosen on PET-MAD-S v1.6.0, corrected to them), in the DFT code, 6 runs (78 atoms): 18 to 23 s each on one H100.", "r²SCAN+rVV10 points of a first look at a cluster (first steps chosen on PET-OMat-S v1.0.0, corrected to them), in the DFT code, 9 runs (78 atoms): 16 to 27 s each on one H100.", "r²SCAN+rVV10 points that relax a cluster (first steps chosen on PET-OMat-S v1.0.0, corrected to them), in the DFT code, 3 runs (78 atoms): 33 to 42 s each on one H100.", "r²SCAN+rVV10 points that relax a cluster, with the search for lower states (first steps chosen on PET-OMat-S v1.0.0, corrected to them), in the DFT code (78 atoms): 58 s on one H100.", "r²SCAN+rVV10 points that relax a cluster, with the search for lower states (first steps chosen on PET-MAD-S v1.6.0, corrected to them), in the DFT code (78 atoms): 54 s on one H100.", "RPBE points that relax a cluster, with the search for lower states (first steps chosen on PET-OMat-S v1.0.0, corrected to them), in the DFT code (78 atoms): 55 s on one H100.", "PBEsol points that relax a cluster, with the search for lower states (first steps chosen on PET-OMat-S v1.0.0, corrected to them), in the DFT code (78 atoms): 43 s on one H100.", "r²SCAN+rVV10 single points of a cluster lifted off its slab, with the search for lower states, in the DFT code, 2 runs (6 atoms): 12 to 14 s each on one H100.", "RPBE points that relax a cluster, with the search for lower states (first steps chosen on PET-MAD-S v1.6.0, corrected to them), in the DFT code (78 atoms): 38 s on one H100.", "PBEsol points that relax a cluster, with the search for lower states (first steps chosen on PET-MAD-S v1.6.0, corrected to them), in the DFT code (78 atoms): 33 s on one H100."]}